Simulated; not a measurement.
{"property": "local vibrational modes of a defect", "host": "In₀.₅Ga₀.₅As, with In and Ga in alternate (001) planes (the real alloy is mostly random)", "formula": "InGaAs2", "defect": "an interstitial H paired with an interstitial H", "symbol": "H_i–H_i", "charge": "0", "space_group_of_the_host": "P-4m2", "series": ["Local modes of an interstitial H paired with another defect, in In₀.₅Ga₀.₅As, with In and Ga in alternate (001) planes (the real alloy is mostly random)", "Local modes of H_i–H_i in In₀.₅Ga₀.₅As, with In and Ga in alternate (001) planes (the real alloy is mostly random), by charge", "Local modes of H_i–H_i(0) across hosts"], "method": "Every value is calculated by DFT, and not measured, in the plane-wave PAW program VASP 6.6.1, and is in the meta-GGA r²SCAN unless it's under another method's name. The cell has 64 sites, on the lattice of r²SCAN in our DFT code, with a shifted 2×2×2 k-mesh, a cutoff of 500 eV and the PAW files As_GW, Ga_d_GW, H_GW and In_d. Each run began with a rough one in PBEsol. The form and spin that it starts from were the lowest at this charge in HSE06, in a search of many sites, shapes and spins in our DFT code, on an earlier build, in which this charge is stable for some Fermi levels. That leaves out states whose carrier spreads into the host's bands. Such a search misses a lower form in about 4% of cases. r²SCAN relaxed that start, and moved each light atom (H#2 and H#1) by ±0.02 Å along three axes. The other force constants began as the perfect supercell's in r²SCAN, with guessed springs for new bonds. Those that a local mode needs were then calculated, by further moves along it, until at least 95% of it lay along calculated moves. That analysis is by our own code. To compare methods, r²SCAN, the screened hybrid HSE06 and the GGAs PBEsol and RPBE were each set to relax the defect in a cell of 64 sites with one k-point, and to move it there along the highest of those modes, up to three (only the highest of a degenerate set), allowing for a small change in their shape. All keep that one lattice. Each method's own would change its values. A stretch's anharmonic levels solve Schrödinger's equation on r²SCAN's curve along that mode alone. That leaves out its coupling to bends, rotation and the neighbours' own motion, which matters most for H between two atoms or in a strong hydrogen bond. There is no dispersion term, spin–orbit coupling, temperature or zero-point expansion of the lattice.", "lab_check": "For modes of H, r²SCAN passed a check against 43 measured lines, mostly stretches, in Si, Ge, III–V and II–VI compounds and oxides. Taking the anharmonic fundamental where one is given, it was 3.3% off on average and 12% at worst, and its changes between defects in one host were 15% off, with the right sign in all 61 that were over 3%. Ten of those stretches have only a harmonic value, which was 5% too high on average. With the same anharmonic shifts, HSE06 was about 4% off (mostly too high), PBEsol 6% (mostly too low) and RPBE 3%. Over both H and heavier atoms, 45 isotope shifts were 4.6% off. Most of the measured lines were read in abstracts, reviews and tables, and no mode in a gap of the host's bands was among them.", "known_error": "No larger cell was tried in this host. In silicon, a cell of this size with this k-mesh mostly gave wavenumbers up to 3% lower than one of 216 sites, and another structure for H beside Pt or Ag. Harder PAW files at 950 eV changed 115 defects' modes by 0.5% on average and 7% at most. Moving every atom changed three defects' by at most 0.2%. A mode near a band's edge can count as local in one cell and not in another, and one can be missed if it's weakly localised, above all in a gap, or if it lies mostly on a displaced neighbour. Under 1,000 cm⁻¹ HSE06's values, which come from its forces, are now and then rough. ", "definitions": "A local mode here lies outside the perfect crystal's phonon bands (over 1% above their top, or in a gap and 2.5% clear of them), and has at least 30% of its kinetic energy on the light atoms and their neighbours. The defect's other atoms may have modes of their own, which are given apart, and only where they were calculated and lie over 2% above the bands. The point group is that of the atoms within about 3 Å of the defect, to 0.05 Å. Modes that it makes degenerate are given as one, at their mean, since the cell's shape and its k-points can split them, and can lower the point group too. Wavenumbers are harmonic unless they're called anharmonic, and are for each element's commonest isotope. Whether a mode shows in infrared absorption or Raman scattering isn't calculated. A light atom's force constants and own wavenumbers are with every other atom held, along its three principal axes, and aren't lines of a spectrum. Its quartiles are those of the wavenumbers among which its kinetic energy along that axis is shared once all atoms move. Inside the host's bands these are rough, since they rest mostly on the perfect crystal's force constants, and are no sharp lines. A small v is a vacancy.", "notes": ["The perfect host's force constants were partly calculated with the PAW file In_d_GW in place of In_d.", "HSE06 has no value for a mode that may mix strongly with others in that method, or that it found unstable.", "PBEsol has no value for a mode that may mix strongly with others in that method, or that it found unstable.", "RPBE has no value for a mode that may mix strongly with others in that method, or that it found unstable."], "structure_in_r²SCAN": {"shape": "One H lies between the sites, with 1 H at 0.75 Å, 3 As at 2.47 to 2.80 Å, 1 Ga at 2.63 Å and 2 In at 2.87 to 2.89 Å. One H lies between the sites, with 1 H at 0.75 Å, 2 As at 2.35 to 2.60 Å and 1 Ga at 2.63 Å. Those two atoms are 0.75 Å apart.", "point_group": "Cs", "atoms_Å": {"H#1": "0.000 0.000 0.000", "H#2": "-0.018 0.278 -0.692"}, "largest_force_left_eV/Å": 0.008}, "electrons_in_r²SCAN": {"net_spin_μB": 0, "least_gap_within_one_spin_at_the_k_point_eV": 1.44, "energies_of_other_net_spins_above_it_unrelaxed_with_64_sites_and_one_k_point_eV": {"2 μB": 1.39}}, "top_of_the_host's_phonon_bands_in_r²SCAN": "267 cm⁻¹, from the force constants of a perfect cell of 216 sites. Those lack the long-range field of the longest longitudinal optical waves, which may lie higher, or in a gap. Without that field a gap among the optical bands can also close, and a mode in it then isn't listed.", "local_modes": [{"r²SCAN_wavenumber_cm⁻¹": 4192, "degeneracy": 1, "lies": "1468% above the host's phonon bands", "motion": "It mainly stretches H#2–H#1.", "shares_of_its_kinetic_energy": {"H#1": 0.5, "H#2": 0.5}, "moves_for_a_longest_of_1": {"H#1": "0.02 -0.37 0.93", "H#2": "-0.02 0.37 -0.93"}, "changes_of_bonds_with_those_moves": {"H#1–H#2": 2.0}, "direction_of_H#1's_move": "22° from the c axis", "isotopes_in_r²SCAN": [{"change": "D in place of H at H#2 and H#1", "wavenumber_cm⁻¹": 2965, "shift_cm⁻¹": -1226.7, "ratio_of_H's_to_D's": 1.414}], "anharmonic_in_r²SCAN": {"fundamental_cm⁻¹": 3903, "change_from_the_harmonic_%": -6.9, "first_overtone_cm⁻¹": 7501, "fundamental_with_D_cm⁻¹": 2822, "ratio_of_H's_to_D's": 1.383, "change_in_H#2–H#1_in_Å_and_energy_in_eV": ["-0.322 4.242", "-0.161 0.631", "0.000 0.000", "0.161 0.298", "0.322 0.871", "0.482 1.456", "0.643 1.958"]}, "by_method_with_64_sites_and_one_k_point_cm⁻¹": {"r²SCAN": 4157, "HSE06": 4158, "PBEsol": 3809, "RPBE": 4045}, "methods'_range_as_%_of_their_mean": 8.6}, {"r²SCAN_wavenumber_cm⁻¹": 623, "degeneracy": 1, "lies": "133% above the host's phonon bands", "motion": "The H₂ molecule mainly rattles as a whole.", "shares_of_its_kinetic_energy": {"H#1": 0.5, "H#2": 0.49}, "moves_for_a_longest_of_1": {"H#1": "-0.23 0.93 -0.30", "H#2": "-0.22 0.91 -0.32"}, "direction_of_H#1's_move": "72° from the c axis", "isotopes_in_r²SCAN": [{"change": "D in place of H at H#2 and H#1", "wavenumber_cm⁻¹": 444, "shift_cm⁻¹": -178.4, "ratio_of_H's_to_D's": 1.402}], "note": "In a cell of 64 sites with one k-point it changed its shape, or by over 6%, so its value is less sure, and the methods aren't compared on it."}, {"r²SCAN_wavenumber_cm⁻¹": 615, "degeneracy": 1, "lies": "130% above the host's phonon bands", "motion": "The H₂ molecule mainly rattles as a whole.", "shares_of_its_kinetic_energy": {"H#2": 0.51, "H#1": 0.48}, "moves_for_a_longest_of_1": {"H#1": "0.95 0.18 -0.14", "H#2": "0.97 0.19 -0.14"}, "direction_of_H#2's_move": "82° from the c axis", "isotopes_in_r²SCAN": [{"change": "D in place of H at H#2 and H#1", "wavenumber_cm⁻¹": 438, "shift_cm⁻¹": -176.1, "ratio_of_H's_to_D's": 1.402}], "by_method_with_64_sites_and_one_k_point_cm⁻¹": {"r²SCAN": 645, "HSE06": 652, "PBEsol": 623, "RPBE": 625}, "methods'_range_as_%_of_their_mean": 4.6}, {"r²SCAN_wavenumber_cm⁻¹": 607, "degeneracy": 1, "lies": "127% above the host's phonon bands", "motion": "The H₂ molecule mainly rattles as a whole.", "shares_of_its_kinetic_energy": {"H#2": 0.49, "H#1": 0.49}, "moves_for_a_longest_of_1": {"H#1": "0.07 0.33 0.94", "H#2": "0.08 0.34 0.94"}, "direction_of_H#2's_move": "20° from the c axis", "isotopes_in_r²SCAN": [{"change": "D in place of H at H#2 and H#1", "wavenumber_cm⁻¹": 434, "shift_cm⁻¹": -173.1, "ratio_of_H's_to_D's": 1.399}]}], "light_atoms_in_r²SCAN": [{"atom": "H#2", "neighbours_Å": {"H#1": 0.746}, "principal_axes": [{"axis": "-0.02 0.37 -0.93", "force_constant_eV/Å²": 33.1, "own_wavenumber_cm⁻¹": 2990}, {"axis": "1.00 -0.04 -0.04", "force_constant_eV/Å²": 0.72, "own_wavenumber_cm⁻¹": 442}, {"axis": "0.05 0.93 0.37", "force_constant_eV/Å²": 0.68, "own_wavenumber_cm⁻¹": 430}], "harmonic_zero_point_energy_saved_by_D_meV": 53}, {"atom": "H#1", "neighbours_Å": {"H#2": 0.746}, "principal_axes": [{"axis": "0.02 -0.37 0.93", "force_constant_eV/Å²": 33.4, "own_wavenumber_cm⁻¹": 3001}, {"axis": "-0.67 0.68 0.29", "force_constant_eV/Å²": 0.72, "own_wavenumber_cm⁻¹": 440}, {"axis": "0.74 0.63 0.23", "force_constant_eV/Å²": 0.67, "own_wavenumber_cm⁻¹": 426}], "harmonic_zero_point_energy_saved_by_D_meV": 53}], "bonds_by_method_with_64_sites_and_one_k_point_Å": {"H#1–H#2": {"r²SCAN": 0.749, "HSE06": 0.752, "PBEsol": 0.78, "RPBE": 0.756}}, "host_crystal": {"primitive_cell_Å": ["4.1530 0.0000 0.0000", "0.0000 4.1530 0.0000", "0.0000 0.0000 5.9224"], "supercell_matrices": {"64 sites": [[2, -2, 0], [2, 2, 0], [0, 0, 2]]}}, "run_times": ["r²SCAN relaxation, force constants and local modes, in VASP, in the small cell, on a 2×2×2 k-mesh (66 atoms): 5,407 s on 32 vCPUs (Intel Xeon).", "r²SCAN relaxation and displacements, in VASP, in the small cell (66 atoms): 1,473 s on 16 vCPUs (Intel Xeon).", "HSE06 relaxation and displacements, in VASP, in the small cell (66 atoms): 2,560 s on 32 vCPUs (AMD EPYC).", "PBEsol relaxation and displacements, in VASP, in the small cell (66 atoms): 443 s on 16 vCPUs (Intel Xeon).", "RPBE relaxation and displacements, in VASP, in the small cell (66 atoms): 744 s on 16 vCPUs (Intel Xeon).", "r²SCAN single point at another spin, in VASP, in the small cell (66 atoms): 412 s on 32 vCPUs (AMD EPYC)."]}